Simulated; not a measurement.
{"series": "Tensile strength of grain boundaries of Cu (fcc) with Ni", "what_changes": "the boundary, and with it the coverage", "about": "These values are gathered from the members' own records, and the series may have further members that aren't given here. A pair of members is compared in the methods that have both. The methods disagree on it if two put it in opposite orders, each by more than any stated margin, and it's otherwise too close to tell if one is within that margin. Signs are counted likewise. A percentage is null where the mean size is within the margin. Agreement between methods doesn't show that they're right.", "quantities": [{"quantity": "the ideal tensile strength, in GPa", "methods_and_checks": ["Plane-wave PAW DFT in VASP 6.6.1 (our patched build, which its runs name), at 0 K, without vibrations or spin–orbit coupling. A periodic bicrystal is stretched along its boundaries' normal, with its width held at the bulk's and no shear strain, and its atoms are relaxed at each step. The strength is the highest normal stress on that path. r²SCAN, PBEsol and RPBE each have a path of their own, on their own lattice and with their own random shaking. The cell is too small for a crack or a dislocation to start locally, so this is an ideal strength, far above a real one. In our tests, other shaking and a finer k-mesh changed 15 strengths of six boundaries by a median 2%, but one by over 10% (Cu with Bi), and moved Cu's stresses before the peak by up to 9% of its strength, and Al's by about 5%. Merely rerunning an Ir boundary that rearranges changed its strength by up to 12%. Doubling the cell's narrow side lowered the strength of Mo's Σ5 (310) by 11%, and made the Σ3 (111) of Mo and W give way sooner too, but didn't change that of NiAl's Σ5 (310). A second code, our DFT code, with the unstretched cell's height and shear relaxed, gave seven r²SCAN strengths from 5% lower to 0.5% higher. This sort passed its lab check, of the sign of a guest's effect in metals, but with no margin. By the median of two or three boundaries, r²SCAN had the right sign for 36 of 37 pairs of guest and metal that mechanical tests find embrittled, and for 4 of 6 that they find strengthened. Three of those six changes are within 2% of zero, and it wrongly has Th weaken Ir by about 30%. Two more pairs had too few values. Most of the measurements are loose, and the strengths' sizes are unchecked."], "members": [{"member": "Σ5 (210)[001] symmetric tilt boundary, at 7.0 atoms per nm²", "note": "In our wider cell the boundary hardly binds this guest, if at all, so it's unlikely to reach this coverage.", "r²SCAN": 19.0, "PBEsol": 20.7, "RPBE": 14.4}, {"member": "Σ5 (310)[001] symmetric tilt boundary, at 4.9 atoms per nm²", "note": "In our wider cell the boundary hardly binds this guest, if at all, so it's unlikely to reach this coverage.", "r²SCAN": 16.6, "PBEsol": 18.6, "RPBE": 12.7}], "agreement": {"margin": 1.0, "all methods": {"on_each_member's_sign": {"agree": 2, "disagree": 0}, "on_each_pair's_order": {"agree": 1, "disagree": 0}}, "PBEsol against r²SCAN": {"on_each_member's_sign": {"agree": 2, "disagree": 0}, "on_each_pair's_order": {"agree": 1, "disagree": 0}, "mean_difference": 1.85, "mean_absolute_difference_as_percent_of_the_mean_size": 10.4, "mean_absolute_difference_in_changes_between_members_as_percent_of_their_mean_size": 12.5}, "RPBE against r²SCAN": {"on_each_member's_sign": {"agree": 2, "disagree": 0}, "on_each_pair's_order": {"agree": 1, "disagree": 0}, "mean_difference": -4.25, "mean_absolute_difference_as_percent_of_the_mean_size": 23.9, "mean_absolute_difference_in_changes_between_members_as_percent_of_their_mean_size": 29.2}}}, {"quantity": "its change from that of the clean boundary, in per cent", "methods_and_checks": ["Plane-wave PAW DFT in VASP 6.6.1 (our patched build, which its runs name), at 0 K, without vibrations or spin–orbit coupling. A periodic bicrystal is stretched along its boundaries' normal, with its width held at the bulk's and no shear strain, and its atoms are relaxed at each step. The strength is the highest normal stress on that path. r²SCAN, PBEsol and RPBE each have a path of their own, on their own lattice and with their own random shaking. The cell is too small for a crack or a dislocation to start locally, so this is an ideal strength, far above a real one. In our tests, other shaking and a finer k-mesh changed 15 strengths of six boundaries by a median 2%, but one by over 10% (Cu with Bi), and moved Cu's stresses before the peak by up to 9% of its strength, and Al's by about 5%. Merely rerunning an Ir boundary that rearranges changed its strength by up to 12%. Doubling the cell's narrow side lowered the strength of Mo's Σ5 (310) by 11%, and made the Σ3 (111) of Mo and W give way sooner too, but didn't change that of NiAl's Σ5 (310). A second code, our DFT code, with the unstretched cell's height and shear relaxed, gave seven r²SCAN strengths from 5% lower to 0.5% higher. This sort passed its lab check, of the sign of a guest's effect in metals, but with no margin. By the median of two or three boundaries, r²SCAN had the right sign for 36 of 37 pairs of guest and metal that mechanical tests find embrittled, and for 4 of 6 that they find strengthened. Three of those six changes are within 2% of zero, and it wrongly has Th weaken Ir by about 30%. Two more pairs had too few values. Most of the measurements are loose, and the strengths' sizes are unchecked."], "members": [{"member": "Σ5 (210)[001] symmetric tilt boundary, at 7.0 atoms per nm²", "note": "In our wider cell the boundary hardly binds this guest, if at all, so it's unlikely to reach this coverage.", "r²SCAN": -0.8, "PBEsol": -3.1, "RPBE": -2.8}, {"member": "Σ5 (310)[001] symmetric tilt boundary, at 4.9 atoms per nm²", "note": "In our wider cell the boundary hardly binds this guest, if at all, so it's unlikely to reach this coverage.", "r²SCAN": -5.1, "PBEsol": 0.2, "RPBE": -0.7}], "agreement": {"margin": 10.0, "all methods": {"on_each_member's_sign": {"agree": 0, "disagree": 0, "too_close_to_tell": 2}, "on_each_pair's_order": {"agree": 0, "disagree": 0, "too_close_to_tell": 1}}, "PBEsol against r²SCAN": {"on_each_member's_sign": {"agree": 0, "disagree": 0, "too_close_to_tell": 2}, "on_each_pair's_order": {"agree": 0, "disagree": 0, "too_close_to_tell": 1}, "mean_difference": 1.5, "mean_absolute_difference_as_percent_of_the_mean_size": null, "mean_absolute_difference_in_changes_between_members_as_percent_of_their_mean_size": null}, "RPBE against r²SCAN": {"on_each_member's_sign": {"agree": 0, "disagree": 0, "too_close_to_tell": 2}, "on_each_pair's_order": {"agree": 0, "disagree": 0, "too_close_to_tell": 1}, "mean_difference": 1.2, "mean_absolute_difference_as_percent_of_the_mean_size": null, "mean_absolute_difference_in_changes_between_members_as_percent_of_their_mean_size": null}}}]}